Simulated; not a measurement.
{"formula": "LiSbPo2", "space_group": "C2/c", "property": "plasma frequency and Fermi velocity", "method": {"name": "r²SCAN+rVV10", "program": "The DFT code and BoltzTraP2 26.3.1", "known_error": "In our tests on 28 metals, its plasma frequencies missed the measured ones by 13% in the median and were mostly too high, most of all in the magnets Fe and FeSn, at 1.7 and 2.6 times the measured."}, "notes": ["The sums over the Fermi surface are at 300 K, without spin–orbit coupling. The plasma frequency is Drude's, unscreened. All electrons are taken to have one mean free path λ, which isn't calculated. Correlations that make electrons heavier are left out.", "The remaining notes are on the crystal's structure and ground state.", "Nearly all the compounds of Po from which the hull is built are copies of like elements' compounds, so a missing competing phase is likelier than usual."], "caution": "Some of these results are doubtful; see the notes after them.", "values": {"plasma_frequency_eV": 1.72, "rms_fermi_velocity_1e5_m_per_s": 5.01, "resistivity_times_mean_free_path_1e-16_ohm_m2": 102, "lowest_plasma_frequency_eV": 0.93, "highest_plasma_frequency_eV": 2.1, "resistivity_times_mean_free_path_along_best_axis_1e-16_ohm_m2": 74.1, "resistivity_times_mean_free_path_along_worst_axis_1e-16_ohm_m2": 199}, "structure": {"cell": {"a": 8.724, "b": 8.914, "c": 7.653, "beta": 124.14}, "sites": [["Li", "4e", 0, 0.1166, 0.25], ["Sb", "4e", 0, 0.6498, 0.25], ["Po", "8f", 0.2566, 0.1315, 0.7505]], "relaxed_in": "r²SCAN+rVV10", "starting_structure": "a guess, made by putting other elements into another crystal's structure, with its cell estimated from like compounds, by learned potentials and a fit to DFT's volumes"}, "ground_state": {"method": "r²SCAN+rVV10", "program": "dft", "energy_above_hull_meV_per_atom": 45, "magnetic_order": "none"}, "notes_on_the_results": {"notes": ["The plasma frequency is 2.10 eV at 6° from a, 1.90 along b and 0.93 at 6° from the normal to the ab plane, with a root mean square of 1.72. On their own k-mesh, these sums have 0.14 states per eV and atom at the Fermi level.", "The resistivity times λ is 74.1 × 10⁻¹⁶ Ω m² at 3° from a, 91.1 along b and 199 at 3° from the normal to the ab plane, with a harmonic mean of 102.", "These figures aren't quite converged: between the two densest k-meshes that were used, the lowest, the middle and the highest plasma frequency differ by 0.01, 0.08 and 0.11 eV, and their root mean square by 4%.", "A check of the slopes at some points suggests that the interpolation makes the plasma frequency about 5% too low.", "The remaining notes are on the crystal's structure and ground state.", "Spin–orbit coupling takes the ground state's density of states at the Fermi level from 0.12 to 0.17 per eV per atom."]}, "run_times": {"this_property": ["r²SCAN+rVV10 single point with band energies, 19 runs (8 atoms, 180 k-points): from 9 s (bands at 89 k-points) to 2.4 min (bands at 2,145 k-points) on 16 vCPUs, summing to 23 min.", "BoltzTraP2, band interpolation and Boltzmann transport, 4 runs (8 atoms, 5 bands): from 5 s (89 irreducible k-points) to 15 s (1,738 irreducible k-points) on 4 vCPUs (AMD EPYC), summing to 33 s.", "BoltzTraP2, band interpolation and Boltzmann transport, 2 runs (8 atoms, 5 bands): 75 s (5,597 irreducible k-points) and 11 min (15,020 irreducible k-points) on 32 vCPUs (AMD EPYC).", "Together these used 13 vCPU-hours."]}}